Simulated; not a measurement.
{"material": "Fm-3m CsF(100) on Fm-3m CaF₂(110)", "family": "junctions of semiconductors and insulators", "design": {"substrate": "CaF2", "film": "CsF", "fit": 1}, "method": "One abrupt interface between two stoichiometric slabs in vacuum, at 0 K, with the film strained to the substrate. Each crystal was relaxed beforehand in r²SCAN+rVV10 in VASP. The learned potential PET-MAD ranked its faces and endings, and with D3 chose the arrangement, and but for a ferromagnet set the film's thinning and inner displacements and each slab's far face, which DFT holds as they are. r²SCAN+rVV10 in our DFT code (PAW, 480 eV, dipole correction) relaxed up to 6 Å on each side of the interface, and the same atoms of each slab alone, for up to three pairs of endings. The values are those of the pair with the highest work of separation less what its two cuts cost in the potential. Band edges are those of the unstrained bulk crystals in HSE06, plus any spin–orbit shift from r²SCAN in VASP, lined up by the atoms' potentials in each slab's middle, and followed to the interface along any field there.", "check_against_measurements": {"summary": "The valence offsets were compared with published measurements on 103 pairs, whatever face was measured, and the conduction offsets on 40, many of them derived from measured gaps. They were 0.91 and 0.93 eV off (root mean square). Half of the valence offsets were within 0.38 eV, but 19 missed by over 1 eV, and the worst by 3.9 eV. Sorted afterwards, those with a face that is said to be made neutral by a partly filled plane, or with a warning of a field, did no better than predicting no change, and those with a gap of over 6 eV were about 1.2 eV off. The work and the dipole are unchecked. About a fifth of the library was added after this comparison: most of its magnets, ordered alloys and semimetals, every crystal of over 24 atoms, and those with Pr, Nd or a noble gas.", "properties": {"valence offset": {"bar": "missed, with a mean error in a change of 0.92 eV, against a bar of 0.35 and 1.76 for predicting no change", "least_change_taken_as_resolved": "0.95 eV"}, "conduction offset": {"bar": "missed, with a mean error in a change of 0.70 eV, against a bar of 0.35 and 1.42 for predicting no change", "least_change_taken_as_resolved": "0.95 eV"}}}, "known_limit": "Our DFT code often warns that a k-mesh, which is shifted off Γ, lacks the crystal's symmetry. For 107 bulk crystals with that warning, the HSE06 gaps were within 0.1 eV of VASP's. Its effect on the slabs is untested.", "warnings": ["Nothing tests whether the two crystals would react, or whether this interface could be grown. Other faces, endings or oxygen contents can give very different values."], "substrate": {"formula": "CaF2", "space_group": "Fm-3m", "lattice_lengths_A": [5.427, 5.427, 5.427], "face": "(110)", "cells_in_the_ending": 1, "outer_planes_before_relaxing": "CaF₂, CaF₂ at 1.9 Å", "hse06_gap_eV": 9.49, "spin_orbit_coupling_included": false, "bare_ionisation_energy_eV": 8.78, "bare_electron_affinity_eV": -0.71}, "film": {"formula": "CsF", "space_group": "Fm-3m", "lattice_lengths_A": [5.951, 5.951, 5.951], "face": "(100)", "cells_in_the_ending": 1, "outer_planes_before_relaxing": "CsF, CsF at 3.0 Å", "hse06_gap_eV": 7.35, "spin_orbit_coupling_included": true, "bare_ionisation_energy_eV": 6.79, "bare_electron_affinity_eV": -0.56}, "fit": "6 cells of CsF(100) on 5 of CaF₂(110), with [01-3] along [1-11], in 104.1 Å² and 234 atoms; the film is strained by +2.0% and −3.9% in the plane and +0.7% along its normal", "values": {"valence_offset_eV": 0.76, "conduction_offset_eV": -1.39, "work_of_separation_J_per_m2": 0.5, "shortest_distance_across_A": 2.27, "interface_dipole_eV": -1.24, "alignment": "straddling (type I), with the lower conduction edge in CsF and the higher valence edge in CsF"}, "standard_errors": {}, "definitions": {"valence_offset_eV": "The film's valence edge less the substrate's.", "conduction_offset_eV": "The film's conduction edge less the substrate's.", "work_of_separation_J_per_m2": "The energy to part the interface into two relaxed slabs, with the film still strained.", "shortest_distance_across_A": "The shortest distance between an atom of the substrate and one of the film.", "interface_dipole_eV": "How far joining raises the film's levels against the substrate's, from where a common vacuum level puts them."}, "search": ["the learned potential PET-MAD, with D3's dispersion, relaxed 32 placings, and has a work of separation of 0.55 J/m² for this one", "CaF₂ ends, before relaxing and in one cell of its face, in CaF₂, CaF₂ at 1.9 Å", "CsF ends, before relaxing and in one cell of its face, in CsF, CsF at 3.0 Å"], "other_endings": [], "bonding": "shortest distance across 2.27 Å (F–Ca, the film's atom first); contacts within 1.17 times their covalent radii and 0.7 Å of both atoms' shortest: F–Ca 3.8 per nm² at 2.27–2.32 Å, Cs–F 13.4 per nm² at 2.81–3.51 Å, Cs–Ca 1.0 per nm² at 3.26 Å", "structure": {"cell_A": [[-7.675, 5.427, 0.0], [-3.837, -10.854, 0.0], [0.0, 0.0, 51.2]], "symbols": "Ca F F Ca F F Ca F F Ca F F Ca F F Ca F F Ca F F Ca F F Ca F F Ca F F Ca F F Ca F F Ca F F Ca F F Ca F F Ca F F Ca F F Ca F F Ca F F Ca F F Ca F F Ca F F Ca F F Ca F F Ca F F Ca F F Ca F F Ca F F Ca F F Ca F F Ca F F Ca F F Ca F F Ca F F Ca F F Ca F F Ca F F Ca F F Ca F F Ca F F Ca F F Ca F F Ca F F Ca F F Ca F F Ca F F Ca F F Ca F F Ca F F Ca F F Cs F Cs F Cs F Cs F Cs F Cs F Cs F Cs F Cs F Cs F Cs F Cs F Cs F Cs F Cs F Cs F Cs F Cs F Cs F Cs F Cs F Cs F Cs F Cs F Cs F Cs F Cs F Cs F Cs F Cs F Cs F Cs F Cs F Cs F Cs F Cs F Cs F Cs F Cs F Cs F Cs F Cs F", "substrate_atoms": 150, "positions_from_the_learned_potential_A": [[-5.75, -2.71, 6.71], [-7.67, -1.43, 6.53], [-7.67, -4.0, 6.52], [-7.67, -5.43, 8.38], [-5.75, -4.08, 8.48], [-5.75, -1.35, 8.48], [-5.76, -2.71, 10.4], [-7.67, -1.36, 10.37], [-7.67, -4.07, 10.37], [-7.67, -5.43, 12.3], [-5.76, -4.07, 12.3], [-5.76, -1.36, 12.3], [-5.76, -2.71, 14.21], [-7.67, -1.36, 14.21], [-7.67, -4.07, 14.21], [-7.67, -5.43, 16.13], [-5.76, -4.07, 16.13], [-5.76, -1.36, 16.13], [-5.76, -2.71, 18.05], [-7.67, -1.36, 18.05], [-7.67, -4.07, 18.05], [-7.67, -5.42, 19.87], [-5.74, -4.06, 19.96], [-5.75, -1.36, 20.02], [-5.74, -2.67, 22.0], [-7.64, -1.33, 21.94], [-7.64, -4.01, 21.74], [-7.68, -5.43, 23.4], [-5.84, -4.17, 23.89], [-5.7, -1.31, 23.98], [-5.75, 2.71, 6.71], [-7.67, 4.0, 6.53], [-7.67, 1.43, 6.52], [-7.67, -0.0, 8.38], [-5.75, 1.35, 8.48], [-9.59, -6.78, 8.48], [-5.76, 2.71, 10.4], [-7.67, 4.07, 10.37], [-7.67, 1.35, 10.37], [-7.67, -0.0, 12.3], [-5.76, 1.36, 12.3], [-9.59, -6.78, 12.3], [-5.76, 2.71, 14.21], [-7.67, 4.07, 14.21], [-7.67, 1.36, 14.21], [-7.67, -0.0, 16.13], [-5.76, 1.36, 16.13], [-9.59, -6.78, 16.13], [-5.76, 2.71, 18.05], [-7.67, 4.07, 18.05], [-7.67, 1.36, 18.05], [-7.67, 0.01, 19.97], [-5.76, 1.36, 20.01], [-5.77, 4.06, 19.96], [-5.77, 2.68, 21.98], [-7.63, 4.09, 21.92], [-7.69, 1.37, 21.95], [-7.76, 0.03, 23.79], [-5.81, 1.33, 23.99], [-9.51, -6.69, 23.84], [-1.92, -2.71, 6.71], [-3.83, -1.43, 6.53], [-3.83, -4.0, 6.52], [-3.84, -5.43, 8.38], [-1.92, -4.08, 8.48], [-1.92, -1.35, 8.48], [-1.92, -2.71, 10.4], [-3.84, -1.36, 10.37], [-3.84, -4.07, 10.37], [-3.84, -5.43, 12.3], [-1.92, -4.07, 12.3], [-1.92, -1.36, 12.3], [-1.92, -2.71, 14.21], [-3.84, -1.36, 14.21], [-3.84, -4.07, 14.21], [-3.84, -5.43, 16.13], [-1.92, -4.07, 16.13], [-1.92, -1.36, 16.13], [-1.92, -2.71, 18.05], [-3.84, -1.36, 18.05], [-3.84, -4.07, 18.05], [-3.85, -5.41, 19.96], [-1.92, -4.06, 20.02], [-1.92, -1.37, 20.01], [-1.92, -2.71, 21.99], [-3.81, -1.37, 21.96], [-3.9, -4.09, 21.92], [-3.96, -5.57, 23.73], [-2.09, -4.11, 23.84], [-1.74, -1.34, 23.87], [-5.75, -8.14, 6.71], [-7.67, -6.85, 6.53], [-3.83, 1.43, 6.52], [-3.84, -0.0, 8.38], [-1.92, 1.35, 8.48], [-5.75, -6.78, 8.48], [-5.76, -8.14, 10.4], [-7.67, -6.78, 10.37], [-3.84, 1.35, 10.37], [-3.84, -0.0, 12.3], [-5.76, -9.5, 12.3], [-5.76, -6.78, 12.3], [-5.76, -8.14, 14.21], [-7.67, -6.78, 14.21], [-3.84, 1.36, 14.21], [-3.84, -0.0, 16.13], [-1.92, 1.36, 16.13], [-5.76, -6.78, 16.13], [-5.76, -8.14, 18.05], [-7.67, -6.78, 18.05], [-3.84, 1.36, 18.05], [-3.84, -0.01, 19.97], [-1.93, 1.34, 19.99], [-5.75, -6.78, 19.96], [-5.78, -8.19, 21.88], [-7.7, -6.84, 21.73], [-3.87, 1.33, 21.94], [-3.75, -0.02, 23.79], [-1.86, 1.31, 23.74], [-5.95, -6.82, 23.82], [-9.59, -2.71, 6.71], [-3.83, -6.85, 6.53], [-3.83, -9.43, 6.52], [-11.51, -5.43, 8.38], [-9.59, -4.08, 8.48], [-9.59, -1.35, 8.48], [-9.59, -2.71, 10.4], [-3.84, -6.78, 10.37], [-3.84, -9.5, 10.37], [0.0, 0.0, 12.3], [-9.59, -4.07, 12.3], [-9.59, -1.36, 12.3], [-9.59, -2.71, 14.21], [-3.84, -6.78, 14.21], [-3.84, -9.5, 14.21], [-7.67, 5.43, 16.13], [-9.59, -4.07, 16.13], [-9.59, -1.36, 16.13], [-9.59, -2.71, 18.05], [-3.84, -6.78, 18.05], [-3.84, -9.5, 18.05], [-7.67, 5.41, 19.96], [-9.59, -4.07, 19.96], [-9.58, -1.34, 19.99], [-9.57, -2.67, 21.88], [-3.9, -6.82, 21.87], [-3.78, -9.46, 21.87], [-11.4, -5.29, 23.73], [-9.4, -4.03, 23.81], [-9.66, -1.32, 23.76], [-5.62, -0.02, 44.68], [-8.5, 0.89, 44.56], [-8.49, 0.89, 41.65], [-5.62, -0.01, 41.72], [-5.62, -0.02, 38.64], [-8.49, 0.89, 38.64], [-8.49, 0.89, 35.65], [-5.62, -0.02, 35.65], [-5.62, -0.02, 32.65], [-8.49, 0.89, 32.65], [-8.56, 0.84, 29.51], [-5.64, 0.01, 29.84], [-5.74, -0.03, 26.97], [-8.26, 0.33, 26.02], [-7.53, -5.44, 44.68], [-10.42, -4.54, 44.56], [-10.4, -4.53, 41.65], [-7.54, -5.43, 41.72], [-7.53, -5.45, 38.64], [-10.41, -4.54, 38.64], [-10.41, -4.54, 35.65], [-7.53, -5.45, 35.65], [-7.53, -5.45, 32.65], [-10.41, -4.54, 32.65], [-10.47, -4.63, 29.45], [-7.53, -5.42, 29.56], [-7.42, -5.4, 26.66], [-11.08, -4.88, 26.01], [-9.45, -1.83, 44.68], [-4.66, -6.35, 44.56], [-4.65, -6.34, 41.65], [-9.46, -1.82, 41.72], [-9.45, -1.83, 38.64], [-4.66, -6.35, 38.64], [-4.66, -6.35, 35.65], [-9.45, -1.83, 35.65], [-9.45, -1.83, 32.65], [-4.66, -6.35, 32.65], [-4.61, -6.25, 29.47], [-9.57, -1.88, 29.64], [-9.49, -2.24, 26.39], [-4.23, -5.97, 26.03], [-3.7, -3.64, 44.68], [-6.58, -2.73, 44.56], [-6.57, -2.72, 41.65], [-3.7, -3.62, 41.72], [-3.7, -3.64, 38.64], [-6.57, -2.73, 38.64], [-6.57, -2.73, 35.65], [-3.7, -3.64, 35.65], [-3.7, -3.64, 32.65], [-6.57, -2.73, 32.65], [-6.59, -2.71, 29.78], [-3.62, -3.54, 29.59], [-3.81, -3.12, 26.07], [-6.63, -2.79, 27.04], [-7.53, 3.6, 44.68], [-2.74, -0.92, 44.56], [-2.73, -0.92, 41.65], [-7.54, 3.61, 41.72], [-7.53, 3.6, 38.64], [-2.74, -0.92, 38.64], [-2.74, -0.92, 35.65], [-7.53, 3.6, 35.65], [-7.53, 3.6, 32.65], [-2.74, -0.92, 32.65], [-2.72, -0.83, 29.45], [-7.67, 3.55, 29.64], [-7.37, 3.13, 26.07], [-3.24, -0.29, 26.0], [-5.62, -9.06, 44.68], [-4.66, 2.7, 44.56], [-4.65, 2.7, 41.65], [-5.62, -9.05, 41.72], [-5.62, -9.06, 38.64], [-4.66, 2.7, 38.64], [-4.66, 2.7, 35.65], [-5.62, -9.06, 35.65], [-5.62, -9.06, 32.65], [-4.66, 2.7, 32.65], [-4.68, 2.73, 29.77], [-5.53, -8.98, 29.65], [-5.73, -8.67, 26.41], [-4.68, 2.87, 27.04]], "relaxed_positions_A": [[-5.75, -2.71, 6.71], [-7.67, -1.43, 6.53], [-7.67, -4.0, 6.52], [-7.67, -5.43, 8.38], [-5.75, -4.08, 8.48], [-5.75, -1.35, 8.48], [-5.76, -2.71, 10.4], [-7.67, -1.36, 10.37], [-7.67, -4.07, 10.37], [-7.67, -5.43, 12.3], [-5.76, -4.07, 12.3], [-5.76, -1.36, 12.3], [-5.76, -2.71, 14.21], [-7.67, -1.36, 14.21], [-7.67, -4.07, 14.21], [-7.67, -5.43, 16.13], [-5.76, -4.07, 16.13], [-5.76, -1.36, 16.13], [-5.76, -2.71, 18.05], [-7.67, -1.36, 18.05], [-7.67, -4.07, 18.05], [-7.67, -5.43, 19.88], [-5.74, -4.06, 19.95], [-5.75, -1.36, 20.0], [-5.74, -2.68, 21.99], [-7.65, -1.34, 21.92], [-7.64, -4.03, 21.74], [-7.69, -5.43, 23.42], [-5.83, -4.16, 23.86], [-5.7, -1.31, 23.94], [-5.75, 2.71, 6.71], [-7.67, 4.0, 6.53], [-7.67, 1.43, 6.52], [-7.67, -0.0, 8.38], [-5.75, 1.35, 8.48], [-9.59, -6.78, 8.48], [-5.76, 2.71, 10.4], [-7.67, 4.07, 10.37], [-7.67, 1.35, 10.37], [-7.67, 0.0, 12.3], [-5.76, 1.36, 12.3], [-9.59, -6.78, 12.3], [-5.76, 2.71, 14.21], [-7.67, 4.07, 14.21], [-7.67, 1.36, 14.21], [-7.67, 0.0, 16.13], [-5.76, 1.36, 16.13], [-9.59, -6.78, 16.13], [-5.76, 2.71, 18.05], [-7.67, 4.07, 18.05], [-7.67, 1.36, 18.05], [-7.67, 0.01, 19.97], [-5.77, 1.35, 19.99], [-5.77, 4.06, 19.95], [-5.78, 2.68, 21.97], [-7.63, 4.08, 21.88], [-7.7, 1.36, 21.93], [-7.76, 0.03, 23.78], [-5.81, 1.33, 23.95], [-9.53, -6.7, 23.82], [-1.92, -2.71, 6.71], [-3.83, -1.43, 6.53], [-3.83, -4.0, 6.52], [-3.84, -5.43, 8.38], [-1.92, -4.08, 8.48], [-1.92, -1.35, 8.48], [-1.92, -2.71, 10.4], [-3.84, -1.36, 10.37], [-3.84, -4.07, 10.37], [-3.84, -5.43, 12.3], [-1.92, -4.07, 12.3], [-1.92, -1.36, 12.3], [-1.92, -2.71, 14.21], [-3.84, -1.36, 14.21], [-3.84, -4.07, 14.21], [-3.84, -5.43, 16.13], [-1.92, -4.07, 16.13], [-1.92, -1.36, 16.13], [-1.92, -2.71, 18.05], [-3.84, -1.36, 18.05], [-3.84, -4.07, 18.05], [-3.85, -5.41, 19.96], [-1.92, -4.07, 20.0], [-1.92, -1.36, 19.99], [-1.92, -2.71, 21.97], [-3.81, -1.37, 21.93], [-3.9, -4.09, 21.9], [-3.94, -5.56, 23.73], [-2.09, -4.11, 23.82], [-1.75, -1.34, 23.83], [-5.75, -8.14, 6.71], [-7.67, -6.85, 6.53], [-3.83, 1.43, 6.52], [-3.84, -0.0, 8.38], [-1.92, 1.35, 8.48], [-5.75, -6.78, 8.48], [-5.76, -8.14, 10.4], [-7.67, -6.78, 10.37], [-3.84, 1.35, 10.37], [-3.84, 0.0, 12.3], [-5.76, -9.5, 12.3], [-5.76, -6.78, 12.3], [-5.76, -8.14, 14.21], [-7.67, -6.78, 14.21], [-3.84, 1.36, 14.21], [-3.84, 0.0, 16.13], [-1.92, 1.36, 16.13], [-5.76, -6.78, 16.13], [-5.76, -8.14, 18.05], [-7.67, -6.78, 18.05], [-3.84, 1.36, 18.05], [-3.84, -0.01, 19.97], [-1.93, 1.34, 19.98], [-5.75, -6.78, 19.95], [-5.77, -8.18, 21.88], [-7.7, -6.83, 21.74], [-3.87, 1.34, 21.91], [-3.75, -0.01, 23.77], [-1.86, 1.32, 23.73], [-5.93, -6.81, 23.79], [-9.59, -2.71, 6.71], [-3.83, -6.85, 6.53], [-3.83, -9.43, 6.52], [-11.51, -5.43, 8.38], [-9.59, -4.08, 8.48], [-9.59, -1.35, 8.48], [-9.59, -2.71, 10.4], [-3.84, -6.78, 10.37], [-3.84, -9.5, 10.37], [0.0, 0.0, 12.3], [-9.59, -4.07, 12.3], [-9.59, -1.36, 12.3], [-9.59, -2.71, 14.21], [-3.84, -6.78, 14.21], [-3.84, -9.5, 14.21], [-7.67, 5.43, 16.13], [-9.59, -4.07, 16.13], [-9.59, -1.36, 16.13], [-9.59, -2.71, 18.05], [-3.84, -6.78, 18.05], [-3.84, -9.5, 18.05], [-7.67, 5.41, 19.96], [-9.59, -4.07, 19.95], [-9.59, -1.34, 19.98], [-9.57, -2.68, 21.88], [-3.89, -6.81, 21.86], [-3.78, -9.46, 21.85], [-11.42, -5.31, 23.72], [-9.42, -4.04, 23.77], [-9.65, -1.32, 23.74], [-5.63, -0.0, 44.61], [-8.52, 0.9, 44.49], [-8.5, 0.91, 41.58], [-5.64, 0.01, 41.65], [-5.63, -0.0, 38.57], [-8.51, 0.9, 38.57], [-8.51, 0.9, 35.58], [-5.63, -0.0, 35.58], [-5.63, -0.0, 32.58], [-8.51, 0.9, 32.58], [-8.57, 0.83, 29.51], [-5.63, 0.0, 29.77], [-5.73, -0.0, 26.94], [-8.25, 0.32, 25.98], [-7.55, -5.43, 44.61], [-10.43, -4.52, 44.49], [-10.42, -4.52, 41.58], [-7.56, -5.42, 41.65], [-7.55, -5.43, 38.57], [-10.43, -4.53, 38.57], [-10.43, -4.53, 35.58], [-7.55, -5.43, 35.58], [-7.55, -5.43, 32.58], [-10.43, -4.53, 32.58], [-10.47, -4.64, 29.46], [-7.52, -5.43, 29.53], [-7.35, -5.4, 26.67], [-11.09, -4.89, 25.96], [-9.47, -1.81, 44.61], [-4.68, -6.33, 44.49], [-4.66, -6.33, 41.58], [-9.48, -1.8, 41.65], [-9.47, -1.81, 38.57], [-4.67, -6.34, 38.57], [-4.67, -6.34, 35.58], [-9.47, -1.81, 35.58], [-9.47, -1.81, 32.58], [-4.67, -6.34, 32.58], [-4.6, -6.26, 29.5], [-9.55, -1.9, 29.57], [-9.51, -2.25, 26.39], [-4.23, -5.96, 26.0], [-3.71, -3.62, 44.61], [-6.6, -2.72, 44.49], [-6.58, -2.71, 41.58], [-3.72, -3.61, 41.65], [-3.71, -3.62, 38.57], [-6.59, -2.72, 38.57], [-6.59, -2.72, 35.58], [-3.71, -3.62, 35.58], [-3.71, -3.62, 32.58], [-6.59, -2.72, 32.58], [-6.59, -2.72, 29.72], [-3.64, -3.55, 29.49], [-3.81, -3.11, 26.12], [-6.63, -2.76, 26.97], [-7.55, 3.61, 44.61], [-2.76, -0.91, 44.49], [-2.75, -0.9, 41.58], [-7.56, 3.63, 41.65], [-7.55, 3.61, 38.57], [-2.75, -0.91, 38.57], [-2.75, -0.91, 35.58], [-7.55, 3.61, 35.58], [-7.55, 3.61, 32.58], [-2.75, -0.91, 32.58], [-2.72, -0.84, 29.49], [-7.65, 3.53, 29.51], [-7.39, 3.14, 26.13], [-3.23, -0.29, 25.96], [-5.63, -9.05, 44.61], [-4.68, 2.71, 44.49], [-4.66, 2.72, 41.58], [-5.64, -9.04, 41.65], [-5.63, -9.05, 38.57], [-4.67, 2.71, 38.57], [-4.67, 2.71, 35.58], [-5.63, -9.05, 35.58], [-5.63, -9.05, 32.58], [-4.67, 2.71, 32.58], [-4.67, 2.72, 29.7], [-5.54, -8.99, 29.57], [-5.72, -8.67, 26.42], [-4.68, 2.88, 26.96]], "largest_force_eV_per_A": 0.021}, "run_times": ["structure search with the learned potential PET-MAD and D3 (234 atoms): 642 s on 16 vCPUs (AMD EPYC).", "r²SCAN+rVV10 potentials and edges of a bulk crystal in our DFT code, 2 runs (2 to 3 atoms): 6 to 9 s each on 16 vCPUs (AMD EPYC, Intel Xeon).", "HSE06 band edges of a bulk crystal in our DFT code, 2 runs (2 to 3 atoms): 5 to 6 s each on 16 vCPUs (AMD EPYC, Intel Xeon).", "r²SCAN+rVV10 relaxation of a slab in our DFT code, 3 runs (84 to 234 atoms): 107 to 920 s each on 16 vCPUs (AMD EPYC, Intel Xeon).", "r²SCAN+rVV10 single point of a slab in our DFT code, 3 runs (84 to 234 atoms): 53 to 497 s each on 16 vCPUs (AMD EPYC, Intel Xeon)."]}